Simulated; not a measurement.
{"formula": "CaAsO3", "space_group": "P-1", "property": "effective masses", "method": {"name": "r²SCAN without spin–orbit coupling or phonons, as the bare bands' conductivity masses, averaged over each edge's carriers at 300 K", "program": "The DFT code and BoltzTraP2 26.3.1", "known_error": "We have no test on bands as narrow as its holes', whose masses depend strongly on the functional, and whose real carriers often hop as small polarons, while in our tests the electrons' masses of 12 semiconductors were 8% off HSE06's."}, "notes": ["A carrier's mass is the harmonic mean over directions.", "The distance to the next band is the least at one k-point, among the states within 0.1 eV of the edge.", "Coordinates of k are in the reciprocal axes of the conventional cell.", "The remaining notes are on the crystal's structure and ground state.", "The gap in r²SCAN is typically 20 to 30% too narrow, by our tests."], "structure": {"cell": {"a": 6.812, "b": 6.866, "c": 6.742, "alpha": 94.02, "beta": 109.9, "gamma": 99.83}, "sites": [["Ca", "2i", 0.2476, 0.3464, 0.3092], ["Ca", "2i", 0.2501, 0.8794, 0.5956], ["As", "2i", 0.2764, 0.3659, 0.7922], ["As", "2i", 0.2823, 0.8298, 0.1296], ["O", "2i", 0.1176, 0.8189, 0.8787], ["O", "2i", 0.1187, 0.201, 0.5649], ["O", "2i", 0.1945, 0.6601, 0.2623], ["O", "2i", 0.3489, 0.0471, 0.2938], ["O", "2i", 0.3962, 0.5377, 0.6701], ["O", "2i", 0.4698, 0.1887, 0.8778]], "relaxed_in": "r²SCAN", "starting_structure": "a guess, made by putting other elements into another crystal's structure, and relaxing or resizing it with learned potentials"}, "values": {"electron_mass_mₑ": 2.4, "electron_masses_by_direction_mₑ": {"at 7° from [1−10]": 1.4, "at 13° from c": 2.6, "at 18° from [110]": 5.2}, "electron_density_of_states_mass_mₑ": 3.7, "effective_density_of_conduction_states_at_300_K_per_cm3": 1.8e+20, "conduction_bottom_at": "near k = (−0.18, 0.42, 0.02)", "distance_to_the_next_conduction_band_eV": 0.27, "hole_mass_mₑ": 4.5, "hole_masses_by_direction_mₑ": {"at 11° from c": 2.2, "at 9° from b": 6.8, "at 6° from the normal to the bc plane": 17}, "hole_density_of_states_mass_mₑ": 7.1, "effective_density_of_valence_states_at_300_K_per_cm3": 4.7e+20, "valence_top_at": "near k = (0.22, 0.11, −0.56)", "distance_to_the_next_valence_band_eV": 0.12}, "ground_state": {"method": "r²SCAN", "program": "dft", "energy_above_hull_meV_per_atom": 0, "magnetic_order": "none"}, "run_times": {"this_property": ["r²SCAN single point with band energies, 5 runs (20 atoms, 36 k-points): from 14 s (bands at 92 k-points) to 20 s (bands at 320 k-points) on 16 vCPUs (AMD EPYC), summing to 92 s.", "r²SCAN single point with band energies (20 atoms, 36 k-points, bands at 2 k-points): 13 s on 4 vCPUs (AMD EPYC).", "BoltzTraP2, band interpolation and Boltzmann transport (20 atoms, 4 bands, 611 irreducible k-points): 9 s on 4 vCPUs (AMD EPYC).", "Together these used 26 vCPU-minutes."]}}